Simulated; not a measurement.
{"series": "Grain boundaries in NiAl (CsCl type): symmetric tilt about [001]", "what_changes": "the tilt angle, which is 0° on (100)", "about": "These values are gathered from the members' own records, and the series may have further members that aren't given here. A pair of members is compared in the methods that have both. The methods disagree on it if two put it in opposite orders, each by more than any stated margin, and it's otherwise too close to tell if one is within that margin. Signs are counted likewise. A percentage is null where the mean size is within the margin. Agreement between methods doesn't show that they're right.", "quantities": [{"quantity": "the boundary's energy, in J/m²", "methods_and_checks": ["DFT at 0 K in the DFT code, on the lowest form that a search with potentials found, but for any that was set aside. r²SCAN relaxed it, and PBEsol and RPBE are single points, scaled to their own bulk volumes. The boundary has the crystal's own composition. The parted faces keep the boundary's repeat, with no larger reconstruction, and may keep part of the boundary. A larger repeat or a further search may find a weaker cut. Our energies of conducting compounds' boundaries have no lab check, as we found no usable measurement."], "members": [{"member": "18.9°, Σ37 (610)[001] symmetric tilt boundary", "r²SCAN": 1.091, "PBEsol": 1.034, "RPBE": 0.904}, {"member": "22.6°, Σ13 (510)[001] symmetric tilt boundary", "r²SCAN": 1.153, "PBEsol": 1.093, "RPBE": 0.951}, {"member": "28.1°, Σ17 (410)[001] symmetric tilt boundary", "r²SCAN": 1.219, "PBEsol": 1.155, "RPBE": 1.007}, {"member": "36.9°, Σ5 (310)[001] symmetric tilt boundary", "r²SCAN": 1.22, "PBEsol": 1.16, "RPBE": 1.009}, {"member": "43.6°, Σ29 (520)[001] symmetric tilt boundary", "r²SCAN": 1.342, "PBEsol": 1.262, "RPBE": 1.102}, {"member": "53.1°, Σ5 (210)[001] symmetric tilt boundary", "r²SCAN": 1.189, "PBEsol": 1.079, "RPBE": 0.974}, {"member": "61.9°, Σ17 (530)[001] symmetric tilt boundary", "r²SCAN": 1.209, "PBEsol": 1.14, "RPBE": 0.996}, {"member": "73.7°, Σ25 (430)[001] symmetric tilt boundary", "note": "The grains are distorted even in their middles (an atom's neighbours lie up to 0.19 Å from their places), so the two boundaries interact. ", "r²SCAN": 1.059, "PBEsol": 0.994, "RPBE": 0.874}], "agreement": {"margin": 0.02, "all methods": {"on_each_member's_sign": {"agree": 8, "disagree": 0}, "on_each_pair's_order": {"agree": 23, "disagree": 0, "too_close_to_tell": 5}}, "PBEsol against r²SCAN": {"on_each_member's_sign": {"agree": 8, "disagree": 0}, "on_each_pair's_order": {"agree": 23, "disagree": 0, "too_close_to_tell": 5}, "mean_difference": -0.0706, "mean_absolute_difference_as_percent_of_the_mean_size": 6.0, "mean_absolute_difference_in_changes_between_members_as_percent_of_their_mean_size": 17.5}, "RPBE against r²SCAN": {"on_each_member's_sign": {"agree": 8, "disagree": 0}, "on_each_pair's_order": {"agree": 24, "disagree": 0, "too_close_to_tell": 4}, "mean_difference": -0.208, "mean_absolute_difference_as_percent_of_the_mean_size": 17.6, "mean_absolute_difference_in_changes_between_members_as_percent_of_their_mean_size": 19.7}}}, {"quantity": "the work of separation, in J/m²", "methods_and_checks": ["DFT at 0 K in the DFT code, on the lowest form that a search with potentials found, but for any that was set aside. r²SCAN relaxed it, and PBEsol and RPBE are single points, scaled to their own bulk volumes. The boundary has the crystal's own composition. The parted faces keep the boundary's repeat, with no larger reconstruction, and may keep part of the boundary. A larger repeat or a further search may find a weaker cut. Our energies of conducting compounds' boundaries have no lab check, as we found no usable measurement."], "members": [{"member": "18.9°, Σ37 (610)[001] symmetric tilt boundary", "r²SCAN": 3.81, "PBEsol": 3.95, "RPBE": 3.12}, {"member": "22.6°, Σ13 (510)[001] symmetric tilt boundary", "r²SCAN": 3.69, "PBEsol": 3.83, "RPBE": 3.01}, {"member": "28.1°, Σ17 (410)[001] symmetric tilt boundary", "r²SCAN": 3.59, "PBEsol": 3.74, "RPBE": 2.94}, {"member": "36.9°, Σ5 (310)[001] symmetric tilt boundary", "r²SCAN": 3.52, "PBEsol": 3.66, "RPBE": 2.84}, {"member": "43.6°, Σ29 (520)[001] symmetric tilt boundary", "r²SCAN": 3.28, "PBEsol": 3.45, "RPBE": 2.66}, {"member": "53.1°, Σ5 (210)[001] symmetric tilt boundary", "r²SCAN": 3.28, "PBEsol": 3.47, "RPBE": 2.67}, {"member": "61.9°, Σ17 (530)[001] symmetric tilt boundary", "r²SCAN": 3.06, "PBEsol": 3.2, "RPBE": 2.48}, {"member": "73.7°, Σ25 (430)[001] symmetric tilt boundary", "note": "The grains are distorted even in their middles (an atom's neighbours lie up to 0.19 Å from their places), so the two boundaries interact. ", "r²SCAN": 2.95, "PBEsol": 3.09, "RPBE": 2.39}], "agreement": {"margin": 0.04, "all methods": {"on_each_member's_sign": {"agree": 8, "disagree": 0}, "on_each_pair's_order": {"agree": 27, "disagree": 0, "too_close_to_tell": 1}}, "PBEsol against r²SCAN": {"on_each_member's_sign": {"agree": 8, "disagree": 0}, "on_each_pair's_order": {"agree": 27, "disagree": 0, "too_close_to_tell": 1}, "mean_difference": 0.151, "mean_absolute_difference_as_percent_of_the_mean_size": 4.5, "mean_absolute_difference_in_changes_between_members_as_percent_of_their_mean_size": 5.1}, "RPBE against r²SCAN": {"on_each_member's_sign": {"agree": 8, "disagree": 0}, "on_each_pair's_order": {"agree": 27, "disagree": 0, "too_close_to_tell": 1}, "mean_difference": -0.634, "mean_absolute_difference_as_percent_of_the_mean_size": 18.7, "mean_absolute_difference_in_changes_between_members_as_percent_of_their_mean_size": 16.0}}}, {"quantity": "the excess volume, in Å³/Å²", "methods_and_checks": ["DFT at 0 K in the DFT code, on the lowest form that a search with potentials found, but for any that was set aside. r²SCAN relaxed it, and PBEsol and RPBE are single points, scaled to their own bulk volumes. The boundary has the crystal's own composition. The parted faces keep the boundary's repeat, with no larger reconstruction, and may keep part of the boundary. A larger repeat or a further search may find a weaker cut. Our energies of conducting compounds' boundaries have no lab check, as we found no usable measurement."], "members": [{"member": "18.9°, Σ37 (610)[001] symmetric tilt boundary", "r²SCAN": 0.29}, {"member": "22.6°, Σ13 (510)[001] symmetric tilt boundary", "r²SCAN": 0.3}, {"member": "28.1°, Σ17 (410)[001] symmetric tilt boundary", "r²SCAN": 0.36}, {"member": "36.9°, Σ5 (310)[001] symmetric tilt boundary", "r²SCAN": 0.39}, {"member": "43.6°, Σ29 (520)[001] symmetric tilt boundary", "r²SCAN": 0.38}, {"member": "53.1°, Σ5 (210)[001] symmetric tilt boundary", "r²SCAN": 0.34}, {"member": "61.9°, Σ17 (530)[001] symmetric tilt boundary", "r²SCAN": 0.32}, {"member": "73.7°, Σ25 (430)[001] symmetric tilt boundary", "note": "The grains are distorted even in their middles (an atom's neighbours lie up to 0.19 Å from their places), so the two boundaries interact. ", "r²SCAN": 0.27}]}]}